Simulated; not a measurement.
{"material": "I4/mmm Ba₄As₂O(001) on C2/c BiVO₄(010)", "family": "junctions of semiconductors and insulators", "design": {"substrate": "BiVO4", "film": "Ba4As2O", "fit": 1}, "method": "One abrupt interface between two stoichiometric slabs in vacuum, at 0 K, with the film strained to the substrate. Indices are on the axes of each space group's standard setting. Each crystal was relaxed beforehand in r²SCAN+rVV10 in VASP. The learned potential PET-MAD ranked its faces and endings, and with D3 chose the arrangement, and but for magnetic metals and some other magnets set the film's thinning and inner displacements and each slab's far face, which DFT holds as they are. r²SCAN+rVV10 in our DFT code (PAW, 480 eV, dipole correction) relaxed up to 6 Å on each side of the interface, and the same atoms of each slab alone, for up to three pairs of endings. The values are those of the pair with the highest work of separation less the cost of its two cuts, which is the potential's less what the bare slabs gain in DFT. Band edges are those of the unstrained bulk crystals in HSE06, plus any spin–orbit shift, lined up by the atoms' potentials in each slab's middle, and followed to the interface along any field there. The spin–orbit shifts of BiVO₄ are HSE06's own, on that build. They're how far the whole zone's edges move, against the mean potential, when the coupling is turned on. The spin–orbit shifts of Ba₄As₂O are from r²SCAN in VASP.", "check_against_measurements": {"summary": "The valence offsets were compared with published measurements on 103 pairs, whatever face was measured, and the conduction offsets on 40, many of them derived from measured gaps. They were 0.91 and 0.93 eV off (root mean square). Half of the valence offsets were within 0.38 eV, but 19 missed by over 1 eV, and the worst by 3.9 eV. Sorted afterwards, those with a face that is said to be made neutral by a partly filled plane, or with a warning of a field, did no better than predicting no change, and those with a gap of over 6 eV were about 1.2 eV off. The work and the dipole are unchecked. About a fifth of the library was added after this comparison: most of its magnets, ordered alloys and semimetals, every crystal of over 24 atoms, and those with Pr, Nd or a noble gas.", "properties": {"valence offset": {"bar": "missed, with a mean error in a change of 0.92 eV, against a bar of 0.35 and 1.76 for predicting no change", "least_change_taken_as_resolved": "0.95 eV"}, "conduction offset": {"bar": "missed, with a mean error in a change of 0.70 eV, against a bar of 0.35 and 1.42 for predicting no change", "least_change_taken_as_resolved": "0.95 eV"}}}, "known_limit": "Our DFT code often warns that a k-mesh, which is shifted off Γ, lacks the crystal's symmetry. For 107 bulk crystals with that warning, the HSE06 gaps were within 0.1 eV of VASP's. Its effect on the slabs is untested.", "warnings": ["Nothing tests how far the two crystals would react in time, or whether this interface could be grown. Other faces, endings or oxygen contents can give very different values."], "caution": "Some of these results are doubtful; see the notes after them.", "substrate": {"formula": "BiVO4", "space_group": "C2/c", "lattice_lengths_A": [7.231, 11.564, 5.11], "face": "(010)", "cells_in_the_ending": 1, "outer_planes_before_relaxing": "O₂, BiV at 0.9 Å, O₂ at 1.8 Å, O₂ at 2.9 Å", "on_the_relaxed_bare_face": "each element's outermost atom lies at a depth of 0.0 Å for O, 1.0 Å for V and 1.0 Å for Bi", "hse06_gap_eV": 3.01, "r2scan_rvv10_gap_without_spin_orbit_coupling_eV": 2.34, "spin_orbit_coupling_included": true, "bare_ionisation_energy_eV": 7.89, "bare_electron_affinity_eV": 4.88}, "film": {"formula": "Ba4As2O", "space_group": "I4/mmm", "lattice_lengths_A": [5.136, 5.136, 17.242], "face": "(001)", "cells_in_the_ending": 1, "outer_planes_before_relaxing": "Ba, As at 0.7 Å", "on_the_relaxed_bare_face": "each element's outermost atom lies at a depth of 0.0 Å for Ba, 0.7 Å for As and 2.6 Å for O", "note": "The lattice lengths are the unstrained crystal's, and the bare levels the strained film's.", "hse06_gap_eV": 1.13, "r2scan_rvv10_gap_without_spin_orbit_coupling_eV": 0.94, "spin_orbit_coupling_included": true, "bare_ionisation_energy_eV": 3.25, "bare_electron_affinity_eV": 2.12}, "fit": "1 cell of Ba₄As₂O(001) on 1 of BiVO₄(010), with [100] along [001], in 26.2 Å² and 69 atoms; the film is strained by −0.4% and −0.5% in the plane and +0.4% along its normal", "values": {"valence_offset_eV": 2.52, "conduction_offset_eV": 0.64, "work_of_separation_J_per_m2": 1.02, "shortest_distance_across_A": 2.59, "interface_dipole_eV": -2.12, "alignment": "staggered (type II), with the lower conduction edge in BiVO₄ and the higher valence edge in Ba₄As₂O"}, "standard_errors": {"valence_offset_eV": 0.02, "conduction_offset_eV": 0.02, "interface_dipole_eV": 0.02}, "definitions": {"valence_offset_eV": "The film's valence edge less the substrate's.", "conduction_offset_eV": "The film's conduction edge less the substrate's.", "work_of_separation_J_per_m2": "The energy to part the interface into two relaxed slabs, with the film still strained.", "shortest_distance_across_A": "The shortest distance between an atom of the substrate and one of the film.", "interface_dipole_eV": "How far joining raises the film's levels against the substrate's, from where a common vacuum level puts them.", "standard_errors": "Rough allowances for tied endings, a field in a slab, charge in r²SCAN's bands or a semimetal's gap on the k-mesh. They aren't statistical, and leave out the method's own error."}, "search": ["the learned potential PET-MAD, with D3's dispersion, relaxed 32 placings of 2 pairs of endings, and has a work of separation of 1.09 J/m² for this one", "BiVO₄ ends, before relaxing and in one cell of its face, in O₂, BiV at 0.9 Å, O₂ at 1.8 Å, O₂ at 2.9 Å", "Ba₄As₂O ends, before relaxing and in one cell of its face, in Ba, As at 0.7 Å"], "other_endings": ["in the same DFT with BiVO₄ ending in another arrangement of the same planes, which ranks 0.00 J/m² behind: valence offset +2.48 eV, conduction offset +0.60 eV, dipole −2.16 eV and work of separation 1.03 J/m², with a bare ionisation energy of 7.90 eV for BiVO₄ and Ba–O nearest across (its joined cell's furthest atom, of V, moved 0.26 Å; less sure, for a field in a slab)", "another pair of endings ties with the first, in this ranking or in the potential's alone, so its values could have come first"], "bonding": "shortest distance across 2.59 Å (Ba–O, the film's atom first); contacts within 1.17 times their covalent radii and 0.7 Å of both atoms' shortest: Ba–O 7.6 per nm² at 2.59 Å, Ba–V 3.8 per nm² at 3.28 Å", "structure": {"cell_A": [[5.11, 0.0, 0.0], [0.002, 5.118, 0.0], [0.0, 0.0, 61.44]], "symbols": "O O Bi V O O O O V Bi O O O O Bi V O O O O V Bi O O O O Bi V O O O O V Bi O O O O Bi V O O O O V Bi O O Ba As Ba Ba O As Ba Ba As Ba Ba O As Ba Ba As Ba Ba O As Ba", "substrate_atoms": 48, "positions_from_the_learned_potential_A": [[2.02, 1.14, 6.78], [0.52, 3.98, 6.78], [3.84, 2.56, 7.76], [1.28, 0.0, 7.72], [5.08, 0.83, 8.63], [2.61, 4.29, 8.61], [2.59, 1.8, 9.57], [5.09, 3.32, 9.56], [1.28, 2.56, 10.46], [3.84, 5.12, 10.46], [0.59, 1.33, 11.41], [1.96, 3.79, 11.4], [4.55, 3.83, 12.51], [3.12, 1.29, 12.51], [1.28, 0.0, 13.43], [3.83, 2.56, 13.43], [2.56, 3.28, 14.35], [5.11, 1.84, 14.35], [5.11, 4.39, 15.39], [2.56, 0.72, 15.39], [3.83, 5.12, 16.3], [1.28, 2.56, 16.31], [3.12, 3.85, 17.22], [4.55, 1.27, 17.22], [1.99, 1.27, 18.29], [0.57, 3.85, 18.29], [3.83, 2.56, 19.21], [1.28, 0.0, 19.21], [0.0, 0.72, 20.13], [2.56, 4.39, 20.13], [2.56, 1.84, 21.17], [0.0, 3.28, 21.17], [1.28, 2.56, 22.08], [3.83, 5.12, 22.09], [0.57, 1.29, 23.01], [1.99, 3.83, 23.01], [4.53, 3.79, 24.16], [3.14, 1.33, 24.16], [1.28, 0.0, 24.93], [3.84, 2.56, 25.1], [2.56, 3.35, 26.01], [0.01, 1.77, 26.0], [0.06, 4.28, 26.9], [2.51, 0.84, 26.89], [3.84, 5.12, 27.68], [1.29, 2.56, 27.78], [3.12, 4.01, 28.74], [4.54, 1.11, 28.74], [3.92, 5.04, 54.66], [1.37, 2.46, 53.92], [3.92, 2.47, 51.67], [1.37, 5.03, 51.67], [3.93, 5.03, 52.09], [1.36, 2.46, 49.17], [3.92, 5.02, 48.49], [1.36, 2.47, 45.9], [3.92, 5.02, 45.23], [1.36, 5.02, 42.87], [3.92, 2.46, 42.87], [1.36, 2.47, 42.87], [3.92, 5.02, 40.52], [1.36, 2.47, 39.84], [3.92, 5.02, 37.25], [1.36, 2.46, 36.57], [3.91, 2.47, 34.19], [1.36, 5.03, 34.19], [3.92, 5.03, 34.56], [1.36, 2.46, 31.86], [3.92, 5.05, 31.03]], "relaxed_positions_A": [[2.02, 1.14, 6.78], [0.52, 3.98, 6.78], [3.84, 2.56, 7.76], [1.28, 0.0, 7.72], [5.08, 0.83, 8.63], [2.61, 4.29, 8.61], [2.59, 1.8, 9.57], [5.09, 3.32, 9.56], [1.28, 2.56, 10.46], [3.84, 5.12, 10.46], [0.59, 1.33, 11.41], [1.96, 3.79, 11.4], [4.55, 3.83, 12.51], [3.12, 1.29, 12.51], [1.28, 0.0, 13.43], [3.83, 2.56, 13.43], [2.56, 3.28, 14.35], [5.11, 1.84, 14.35], [5.11, 4.39, 15.39], [2.56, 0.72, 15.39], [3.83, 5.12, 16.3], [1.28, 2.56, 16.31], [3.12, 3.85, 17.22], [4.55, 1.27, 17.22], [1.99, 1.27, 18.29], [0.57, 3.85, 18.29], [3.83, 2.56, 19.21], [1.28, 0.0, 19.21], [0.0, 0.72, 20.13], [2.56, 4.39, 20.13], [2.56, 1.84, 21.17], [0.0, 3.28, 21.17], [1.28, 2.56, 22.08], [3.83, 5.12, 22.09], [0.57, 1.29, 23.01], [1.99, 3.83, 23.01], [4.56, 3.79, 24.11], [3.11, 1.33, 24.11], [1.27, -0.01, 25.01], [3.84, 2.56, 25.05], [2.61, 3.37, 25.99], [-0.06, 1.73, 25.99], [0.09, 4.26, 26.9], [2.46, 0.84, 26.94], [3.84, 5.1, 27.63], [1.29, 2.54, 27.98], [3.15, 3.97, 28.69], [4.56, 1.09, 28.69], [3.88, 5.08, 54.27], [1.33, 2.5, 53.53], [3.88, 2.5, 51.28], [1.33, 5.06, 51.28], [3.89, 5.07, 51.71], [1.33, 2.5, 48.78], [3.88, 5.06, 48.11], [1.33, 2.5, 45.52], [3.88, 5.06, 44.84], [1.33, 5.06, 42.48], [3.88, 2.5, 42.48], [1.33, 2.5, 42.48], [3.88, 5.06, 40.13], [1.33, 2.5, 39.45], [3.88, 5.06, 36.86], [1.33, 2.5, 36.18], [3.88, 2.5, 33.87], [1.33, 5.06, 33.86], [3.88, 5.06, 34.08], [1.32, 2.5, 31.43], [3.88, 5.07, 30.91]], "largest_force_eV_per_A": 0.064}, "notes_on_the_results": {"warnings": ["The slab of Ba₄As₂O carries a field, by which its levels are put 0.17 eV higher at the interface than in its middle. The values are less sure for that.", "The comparison with measurements had no search of the whole zone, and took every spin–orbit shift from r²SCAN, so it doesn't test how the edges of BiVO₄ are found here."]}, "run_times": ["structure search with the learned potential PET-MAD and D3 (69 atoms): 156 s on 16 vCPUs (AMD EPYC).", "r²SCAN+rVV10 potentials and edges of a bulk crystal in our DFT code, 2 runs (7 to 12 atoms): 6 to 7 s each on 16 vCPUs (AMD EPYC).", "HSE06 band edges of a bulk crystal in our DFT code, 2 runs (7 to 12 atoms): 10 to 14 s each on 16 vCPUs (AMD EPYC).", "r²SCAN+rVV10 relaxation of a slab in our DFT code, 5 runs (21 to 69 atoms): 41 to 433 s each on 16 vCPUs (AMD EPYC, Intel Xeon).", "r²SCAN+rVV10 single point of a slab in our DFT code, 5 runs (21 to 69 atoms): 16 to 101 s each on 16 vCPUs (AMD EPYC).", "HSE06 band edges of BiVO₄, at listed points and over the zone, in our DFT code (12 atoms): 19 s on 16 vCPUs (AMD EPYC).", "HSE06 band edges of BiVO₄ over the zone, without and with spin–orbit coupling, each started from r²SCAN, in our DFT code (12 atoms): 292 s on 16 vCPUs (Intel Xeon).", "HSE06 band edges of Ba₄As₂O, at listed points and over the zone, in our DFT code (7 atoms): 14 s on 16 vCPUs (Intel Xeon)."]}